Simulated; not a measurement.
{"reaction": "SiH2I2 + AlH3 → SiH3I + AlH2I", "what": "Exchange of ligands in the gas: I on Si changes places with H on the Al of AlH3.", "about": "One reaction of two uncharged molecules in the gas. The first is a precursor for atomic layer or chemical vapour deposition, a fragment of one or the product of its earlier exchanges, and the other a co-reactant, etchant, by-product or radical that it may meet. Such reactions run where doses overlap, and are only analogues of those on a surface. The reaction was listed by rule, so the same pair may react faster in another way, and its molecules may never have been made. Each is taken as a monomer, though some, such as BH3 and many of Al's, dimerise. Formulas show which atoms are joined, and no multiple bonds.", "method": {"program": "PySCF 2.15.1, in Gaussian basis sets with density fitting. Elements beyond Kr have scalar-relativistic core potentials, and lighter ones no relativity.", "search": "The learned potential OrbMol-v2 searched each molecule's shapes, conformers and spins. It sought the path from random guesses with the bonds half made, and by drawing the free molecules together, and followed each saddle down on both sides. Isomers of one complex are taken to interconvert freely.", "structures": "The lowest few forms of each molecule and the lowest path's saddles were relaxed in ωB97X-D3(BJ), in def2-TZVP with def2-SVP on C and H. So were that path's intermediates, and the reactants' complex and the deepest one where the potential binds them by over 34 kJ/mol, in one whole spin. That functional also gave the harmonic vibrations (by finite differences), the dipoles, the Mayer bond orders and the Hirshfeld charges, whose free atoms are spherical, spin-restricted Hartree–Fock ones.", "energies": "Single points on those structures in def2-TZVPD, with no counterpoise correction. ωB97M-V is the main method, and each molecule has the spin that is lowest in it. Open shells are unrestricted, and so is a singlet saddle, pair's complex or molecule with a partly filled d shell, where ωB97X-D3(BJ) finds that lower. Those states were tested for stability only in that functional, from which the others start. The d⁰ molecules of Cr, Ru and Os were tested too, unless a doubt says otherwise, but are taken as open shells only where all four functionals prefer that by 8 kJ/mol or more, since exact exchange favours it. Other singlet molecules are restricted and untested. r²SCAN has no exact exchange, and usually puts barriers too low. Spin–orbit coupling is left out, but for the levels of free O, OH and halogen atoms, which are from separate first-order PBE0 runs in our DFT code.", "CCSD(T)": "On restricted Hartree–Fock orbitals with a frozen core, in def2-TZVPP, plus MP2's change on going to def2-QZVPP. It isn't extrapolated to a complete basis. Transition metals' outer s and p shells, and the d shells of Ga to Br and In to I, are correlated in these valence bases with no counterpoise correction, which overbinds their saddles and complexes (by up to 26 kJ/mol, or 39%, in a few tests in MP2).", "thermal_terms": "Ideal gases at 1 bar, of rigid rotors with unscaled harmonic vibrations, each in one conformer. The entropy of modes under about 100 cm⁻¹ is damped by Grimme's formula. All the methods share these terms.", "rates": "Transition-state theory from the free reactants over each saddle, with Eckart's tunnelling. That is in series with their meeting, as hard spheres 5 Å across, and with the products' parting, by detailed balance with such a meeting (or for a single product, with its falling apart at kT/h). They're forward rates, in the limit of high pressure, with any complex in a steady state. An error of 10 kJ/mol changes one eightfold at 300 °C. The shared entropies' error can be tenfold too, and isn't in the spread."}, "known_errors": ["Against measurements on small molecules, ωB97M-V missed three of our five marks. Its reaction enthalpies are off by 7 kJ/mol on average (8%) in 27 cases with no transition metal, which passed, and by 20 (24%) in 14 with one, which missed. Its 16 rates of abstraction are off threefold on average, which passed. Its 12 other rates are off twentyfold, and their changes between like cases by 106%, which missed. The worst are its only two of transition metals: Ti(NMe2)4 with NH3 is ten million times too slow, for no known reason, and Fe(CO)4 with H2, which changes spin, 20,000 times too fast. Its 20 activation energies are off by 7 kJ/mol (42%), which missed. In that order CCSD(T), which lacks that Ti case, is off by 6%, 16%, elevenfold, eightfold and 21%. Four more cases have no calculated rate. Nearly all the rates are of silanes and germanes, and none is of Mo, W, Ru, Rh or Ir, nor of an exchange between centres, a silylation, an addition to an oxo or a transfer of O.", "In 47 random cases with a rate, most of them small, a separate search from other random starts gave one over ten times higher in 1 (2%), by 300,000 times, and over ten times lower in 2.", "DFT refines only the potential's lowest saddle for a stage, unless that fails. "], "molecules": {"SiH2I2": {"spin": "singlet", "reacting_bonds": ["Si–I 2.41 Å, order 1.18"], "charges_e": ["Si +0.24"], "dipole_D": 0.84, "symmetry_number": 2}, "AlH3": {"spin": "singlet", "reacting_bonds": ["Al–H 1.59 Å, order 0.95"], "charges_e": ["Al +0.49"], "dipole_D": 0.0, "symmetry_number": 6}, "SiH3I": {"spin": "singlet", "reacting_bonds": ["Si–H 1.48 Å, order 0.95"], "charges_e": ["Si +0.28"], "dipole_D": 1.18, "symmetry_number": 3}, "AlH2I": {"spin": "singlet", "reacting_bonds": ["Al–I 2.45 Å, order 1.20"], "charges_e": ["Al +0.46"], "dipole_D": 1.02, "symmetry_number": 2}}, "reaction_enthalpy_at_298_K_kJ_mol": {"ωB97M-V": -74.5, "PW6B95-D3(BJ)": -73.8, "PBE0-D3(BJ)": -73.6, "r²SCAN-D4": -76.9, "CCSD(T)": -75.9, "range": "3.3 kJ/mol, 4% of their mean size", "signs": "agree"}, "of_which_zero_point_kJ_mol": 5.3, "reaction_entropy_at_298_K_J_mol_K": 11.1, "ωB97M-V_reaction_free_energy_at_1_bar_kJ_mol": {"100 °C": -78.9, "200 °C": -80.2, "300 °C": -81.6, "400 °C": -83.0}, "paths": [{"whole_spin": "singlet", "tries": 192, "path": "The lowest found. A lower one may exist.", "stages": [{"saddle_between": "the reactants' complex and the products' complex, by descents in DFT", "imaginary_mode_cm-1": "58i", "enthalpy_over_the_free_reactants_at_298_K_kJ_mol": {"ωB97M-V": 2.8, "PW6B95-D3(BJ)": -11.9, "PBE0-D3(BJ)": -15.9, "r²SCAN-D4": -14.0, "CCSD(T)": 1.1, "range": "18.7 kJ/mol, 205% of their mean size", "signs": "differ"}, "of_which_zero_point_kJ_mol": 10.8, "entropy_at_298_K_J_mol_K": -148.5, "parting": ["Si–I 2.62 Å, order 0.78", "Al–H 1.66 Å, order 0.47"], "forming": ["Si–H 1.71 Å, order 0.43", "Al–I 2.63 Å, order 0.62"], "other_bonds_between_the_two": ["Si–Al 2.98 Å, order 0.17"], "charge_on_the_first_reactants_atoms_e": 0.07, "structure_Å": "I 0.00 0.00 0.00; Si 0.44 0.73 -2.48; H -0.81 1.52 -2.40; H 0.15 -0.36 -3.44; I 1.92 2.55 -3.15; Al 2.40 -0.73 -0.77; H 2.47 -2.30 -0.86; H 1.91 -0.12 -2.24; H 3.46 0.26 -0.13"}], "lowest_complexes_found": [{"what": "the products' complex", "enthalpy_over_the_free_reactants_at_298_K_kJ_mol": {"ωB97M-V": -111.5, "PW6B95-D3(BJ)": -116.1, "PBE0-D3(BJ)": -116.0, "r²SCAN-D4": -111.9, "range": "4.6 kJ/mol, 4% of their mean size", "signs": "agree"}, "entropy_at_298_K_J_mol_K": -128.5, "parting": ["Si–I 3.79 Å, order 0.04", "Al–H 3.36 Å, order 0.00"], "forming": ["Si–H 1.47 Å, order 0.95", "Al–I 2.50 Å, order 1.03"], "other_bonds_between_the_two": ["I–Al 2.79 Å, order 0.42"], "charge_on_the_first_reactants_atoms_e": 0.1}, {"what": "the reactants' complex", "enthalpy_over_the_free_reactants_at_298_K_kJ_mol": {"ωB97M-V": -33.0, "PW6B95-D3(BJ)": -38.8, "PBE0-D3(BJ)": -40.7, "r²SCAN-D4": -36.5, "range": "7.7 kJ/mol, 21% of their mean size", "signs": "agree"}, "entropy_at_298_K_J_mol_K": -122.1, "parting": ["Si–I 2.45 Å, order 1.03", "Al–H 1.60 Å, order 0.86"], "forming": ["Si–H 2.65 Å, order 0.08", "Al–I 2.81 Å, order 0.37"], "charge_on_the_first_reactants_atoms_e": 0.22}]}], "rates": {"°C": [100, 200, 300, 400], "log10_rate_constant_cm3_per_molecule_and_s": {"ωB97M-V": [-14.6, -14.3, -14.1, -14.0], "PW6B95-D3(BJ)": [-12.5, -12.7, -12.8, -12.8], "PBE0-D3(BJ)": [-12.0, -12.3, -12.4, -12.5], "r²SCAN-D4": [-12.2, -12.5, -12.6, -12.7], "CCSD(T)": [-14.3, -14.1, -14.0, -13.9], "range": [2.6, 2.0, 1.7, 1.5]}, "ωB97M-V_log10_chance_per_collision": [-5.2, -5.0, -4.9, -4.7], "ωB97M-V_limited_at_300_°C_by": "a saddle", "ωB97M-V_tunnelling_factor_at_the_highest_saddle": [1.0, 1.0, 1.0, 1.0]}, "doubts": ["Some of these results are doubtful; see the notes after them."], "notes_on_the_results": {"doubts": ["Its highest saddle lies below the free reactants in electronic energy, where transition-state theory overstates the rate. No barrier was sought on the way into the complex before it."]}, "run_times": ["search over shapes, conformers and spins, with the learned potential OrbMol-v2, 4 runs (4 to 5 atoms): 10 to 15 s each on 4 vCPUs (AMD EPYC, Intel Xeon).", "ωB97X-D3(BJ) relaxations and vibrations, and single points in four functionals, in PySCF, 4 runs (4 to 5 atoms): 15 to 118 s each on 4 vCPUs (AMD EPYC).", "search for a reaction's path, with the learned potential OrbMol-v2, 2 runs (9 atoms): 129 to 182 s each on 16 vCPUs (Intel Xeon).", "ωB97X-D3(BJ) saddle search and vibrations, and single points in four functionals, in PySCF (9 atoms): 691 s on 8 vCPUs (AMD EPYC).", "ωB97X-D3(BJ) relaxation of a complex, its vibrations, and single points in four functionals, in PySCF, 2 runs (9 atoms): 309 to 363 s each on 8 vCPUs (AMD EPYC).", "CCSD(T) in a triple-zeta basis, and MP2 in that and a quadruple-zeta one, in PySCF (9 atoms): 505 s on 16 vCPUs (Intel Xeon).", "CCSD(T) in a triple-zeta basis, and MP2 in that and a quadruple-zeta one, in PySCF (5 atoms): 122 s on 8 vCPUs (AMD EPYC).", "CCSD(T) in a triple-zeta basis, and MP2 in that and a quadruple-zeta one, in PySCF, 3 runs (4 to 5 atoms): 7 to 39 s each on 4 vCPUs (AMD EPYC)."]}